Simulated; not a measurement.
{"series": "Adsorption of the disubstituted silanes, SiH2X2, on bare β-Ga₂O₃(010)", "what_changes": "the group X", "about": "These values are gathered from the members' own records, and the series may have further members that aren't given here. A pair of members is compared in the methods that have both. The methods disagree on it if two put it in opposite orders, each by more than any stated margin, and it's otherwise too close to tell if one is within that margin. Signs are counted likewise. A percentage is null where the mean size is within the margin. Agreement between methods doesn't show that they're right.", "quantities": [{"quantity": "adsorption energy, in eV", "methods_and_checks": ["Plane-wave PAW DFT, with one adsorbate in a periodic slab's cell. A learned potential proposed the poses, r²SCAN+rVV10 relaxed the best, and the other functionals took its lowest structure, which they relaxed again on metals and left as it was elsewhere, so another form may be lower in them. Each value is for the lowest structure found in which the adsorbate stays whole, counted from the clean slab and the free adsorbate, and is negative for binding. A member that reacted in every start, or in effect in its lowest structure, is missing. Reactions weren't searched for and no barrier was calculated, so a member with no remark on a lower product may be only metastable too. Members can also differ in their cell, as each one's coverage shows, and unlike surfaces in their slab's thickness and in how fully they're ended."], "members": [{"member": "SiH2Cl2", "note": "0.7 per nm²; Si bonded to the surface's O at 1.66 Å; counted from a metastable form of the clean slab; the search also met a lower product of a reaction, at -4.04 eV in r²SCAN+rVV10; its class is unchecked against measurements", "r²SCAN+rVV10": -2.14, "rev-vdW-DF2": -1.8, "RPBE-D3": -1.48, "HSE06-D3": -2.17, "ωB97M-V": -2.17}, {"member": "SiH2I2", "note": "0.7 per nm²; Si bonded to the surface's O at 1.65 Å, with 1 I–Si bond much stretched; counted from a metastable form of the clean slab; the search also met a lower product of a reaction, at -5.10 eV in r²SCAN+rVV10; its class is unchecked against measurements; its own record has a doubt", "r²SCAN+rVV10": -1.98, "rev-vdW-DF2": -1.65, "RPBE-D3": -1.41, "HSE06-D3": -2.18, "ωB97M-V": -2.01}, {"member": "SiH2(NEt2)2", "note": "0.5 per nm²; Si bonded to the surface's O at 1.75 Å, with 1 Si–H bond much stretched; counted from a metastable form of the clean slab; the search also met a lower product of a reaction, at -3.89 eV in r²SCAN+rVV10; its class is unchecked against measurements; its own record has a doubt", "r²SCAN+rVV10": -3.07, "rev-vdW-DF2": -2.58, "RPBE-D3": -2.38, "HSE06-D3": -3.05, "ωB97M-V": -3.09}, {"member": "SiH2(NHtBu)2", "note": "0.5 per nm²; Si bonded to the surface's O at 1.67 Å, with 1 Ga–O bond of the slab opened; counted from a metastable form of the clean slab; the search also met a lower product of a reaction, at -3.71 eV in r²SCAN+rVV10; its class is unchecked against measurements", "r²SCAN+rVV10": -3.5, "rev-vdW-DF2": -3.12, "RPBE-D3": -2.99, "HSE06-D3": -3.58, "ωB97M-V": -3.61}], "agreement": {"margin": 0.05, "all methods": {"on_each_member's_sign": {"agree": 4, "disagree": 0}, "on_each_pair's_order": {"agree": 5, "disagree": 0, "too_close_to_tell": 1}}, "rev-vdW-DF2 against r²SCAN+rVV10": {"on_each_member's_sign": {"agree": 4, "disagree": 0}, "on_each_pair's_order": {"agree": 6, "disagree": 0}, "mean_difference": 0.385, "mean_absolute_difference_as_percent_of_the_mean_size": 14.4, "mean_absolute_difference_in_changes_between_members_as_percent_of_their_mean_size": 9.5}, "RPBE-D3 against r²SCAN+rVV10": {"on_each_member's_sign": {"agree": 4, "disagree": 0}, "on_each_pair's_order": {"agree": 6, "disagree": 0}, "mean_difference": 0.607, "mean_absolute_difference_as_percent_of_the_mean_size": 22.7, "mean_absolute_difference_in_changes_between_members_as_percent_of_their_mean_size": 11.5}, "HSE06-D3 against r²SCAN+rVV10": {"on_each_member's_sign": {"agree": 4, "disagree": 0}, "on_each_pair's_order": {"agree": 5, "disagree": 0, "too_close_to_tell": 1}, "mean_difference": -0.0725, "mean_absolute_difference_as_percent_of_the_mean_size": 3.1, "mean_absolute_difference_in_changes_between_members_as_percent_of_their_mean_size": 12.9}, "ωB97M-V against r²SCAN+rVV10": {"on_each_member's_sign": {"agree": 4, "disagree": 0}, "on_each_pair's_order": {"agree": 6, "disagree": 0}, "mean_difference": -0.0475, "mean_absolute_difference_as_percent_of_the_mean_size": 1.8, "mean_absolute_difference_in_changes_between_members_as_percent_of_their_mean_size": 4.9}}}]}